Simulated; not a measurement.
{"series": "Thermal ALD from MoOCl4 and H2O", "what_changes": "the film or its face", "about": "These values are gathered from the members' own records, and the series may have further members that aren't given here. A pair of members is compared in the methods that have both. The methods disagree on it if two put it in opposite orders, each by more than any stated margin, and it's otherwise too close to tell if one is within that margin. Signs are counted likewise. A percentage is null where the mean size is within the margin. Agreement between methods doesn't show that they're right.", "quantities": [{"quantity": "the width of the film's window of self-limited growth up to 400 °C, in K (25 for each temperature in it)", "methods_and_checks": ["Our own mean-field simulations of thermal ALD on one face of the film, every 25 °C from 50 to 650 °C, with rate constants from plane-wave DFT: rev-vdW-DF2's structures and vibrations, and each functional's single points. Doses are 10 Pa of the precursor for 2 s and 100 Pa of each co-reactant for 10 s. optB88-vdW is close kin to rev-vdW-DF2, and RPBE has no dispersion, which can give a molecule a false barrier to landing. The model has only the film's own surface and buries free carbon only where a quantity says so, so it can miss the decomposition that ends a real window. It assumes that by-products never return, so that an uphill cycle can run, that a dose of Si or B limits itself, and that just one layer of a compound film can react in a cycle, and mixes freely. It also assumes that H and a co-reactant's own species don't crowd the precursor's, though in DFT's layers they do. Many windows rest on that, so a note gives rev-vdW-DF2's value with shared crowding where it differs. Each cycle has its own list of steps, whose choice can change a carbon-bearing precursor's growth hundreds of times, and decide whether there is any. A full layer can jam, since a step's products need their whole size in it, which can give a false lack of growth. Growth can be very sensitive to those sizes: making one residue 7% smaller cut one cycle's a hundredfold, and giving fragments that differ only in H their own sizes, in place of one, moved some onsets by over 200 K, in several functionals alike. Growth counts as the film's where it's near its composition, the precursor doesn't go on depositing with its residues, and no one foreign solid stays favoured, with over one atom a nm² of its foreign elements on the face, through all the doses (in unlimited growth, the precursor's) of the last cycle, or of most of the last ones where they swing. One usually is after some dose, so a real film may be impure. Growth doesn't count as self-limited where a longer dose of the precursor, or of a co-reactant with Al or Zn, was found to raise the deposit steeply, to several layers. All four functionals put every checked deposition from a halide, a carbonyl or RuO4 too far uphill, by about half of its enthalpy's mean size, so a lack of growth, or etching, may be false even where they agree. This model missed our pass mark against published processes (70% of each outcome right, and temperatures within 50 K, better than guessing their median and 75% in order). So did an earlier version, whose cases guided its changes. It ran at its own doses, on flat faces, and is fitted to no case, but wasn't built blind to any. Growth counted, self-limited or not, at any temperature that the paper tried, unless one foreign solid stayed favoured. The figures are rev-vdW-DF2's. Its new cases are too few for a pass. Of 6 processes that grew the metal, it grew it in 3, but all of those are just old cases with one more dose. In 6 that grew an oxide or a nitride, it grew no metal, but nothing else either. For 7 precursors, its temperatures of decomposition were a mean 219 K from the published ones (42% of the absolute temperature; +162 K with its sign), or 120 K (23%; +40 K) if their carbon can become graphite, against 85 K for guessing their median. Many of the published ones are only upper bounds, and one is disputed. On the old cases, which are no test of the changes, it grew the metal in 19 of the 24 that did (RPBE in 4, and rev-vdW-DF2 in 2 if every adsorbate crowds every other), and wrongly in 3 of the 11 that didn't. It was off by 78 K (16%; +58 K) in 18 lowest reported temperatures of growth, against 47 K for guessing, and by 267 K (50%; +255 K) in 8 of decomposition, or 126 K (24%; +37 K) with graphite, against 86 K. Temperatures outside 50 to 650 °C count as those ends, and without graphite 9 of the 15 precursors didn't decompose below 650 °C. Most of the processes that grew the metal burn the ligands of Ru, Rh or Ir, and none confirms the model's growth from a chloride, or of a silicide or an aluminide. The model also missed our pass mark on published processes for Co, Cu, Ni, Pt, W and four nitrides, with no silicide or aluminide among them. They were listed beforehand, but the model was then changed after runs on closely related cycles, and a few weren't calculated. In rev-vdW-DF2 it grew the metal in 13 of 15 that did (7 if every adsorbate crowds every other, and 4 in RPBE), though two of those were only a Cu precursor's own decomposition. The count stayed at 13 until more of nitrogen's steps were added, which made it 14, but that came after these results had been seen, so the gain is no test. It grew the metal in just 2 of 12 more that had been set aside as poorer tests. It grew a conducting nitride in 2 of 10 that did, and only from 450 °C. Of 28 that gave an oxide, another nitride or nothing, it wrongly grew the conductor in 11 (4 with that crowding), and nothing in 14. With O₂ or O₃ as the only co-reactant, all 12 processes of Co, Cu, Ni and W really gave oxides, but it gave the metal in 7. It was off by a mean 122 K (23% of the absolute temperature; +89 K with its sign) in 11 lowest reported temperatures of growth, most of all on the nitrides, against 79 K for guessing their median. In 11 temperatures of decomposition, many only bounds and none on Cu or Ni, it was off by 264 K (51%; +264 K), or 135 K (26%; +84 K) with graphite, against 66 K. Those figures count as 650 °C the 2 that didn't grow below that, and the 7 that didn't decompose (1 with graphite)."], "members": [{"member": "Mo(110)", "note": "Near or below the simulated amounts of O*, DFT's layers rebuild the face or react, so their saturation is unsure, and a real face may go on reacting.", "rev-vdW-DF2": 0.0, "r²SCAN+rVV10": 0.0, "optB88-vdW": 0.0, "RPBE": 0.0}, {"member": "Mo(111)", "note": "MoO3 leaves as fast as its vapour pressure in the model allows at 625 to 650 °C in rev-vdW-DF2. That rate is an upper bound, and the pressure can be several powers of ten off, so any etching, onset or end of growth there is unsure. Up to 400 °C the film is etched as MoO2Cl2 in only some functionals (175 °C in rev-vdW-DF2; 225 °C in optB88-vdW), so that may be their error. Up to 400 °C the film is etched as MoCl4 in only some functionals (200 °C in optB88-vdW; 150 to 400 °C in RPBE), so that may be their error. In rev-vdW-DF2 at 175 to 650 °C the cycles leave over 1.5 units of adsorbed oxide on each nm². Its crowding is from DFT's layers, which from 5 or 6 units a nm² are two storeys of linked oxide, so a real face may go on oxidising. Those curves are unsure among O*, and any oxyhalides keep their footprints. Near or below the simulated amounts of Cl*, DFT's layers rebuild the face or react, so their saturation is unsure, and a real face may go on reacting.", "rev-vdW-DF2": 0.0, "r²SCAN+rVV10": 0.0, "optB88-vdW": 0.0, "RPBE": 0.0}, {"member": "Mo(321)", "note": "In the model all sites are alike, and each fragment and top has the best place that was found, so on this face every site can act as the step's edge, and the terraces have no paths of their own. Up to 400 °C the film is etched as MoO2Cl2 in only some functionals (200 °C in RPBE), so that may be their error. Up to 400 °C the film is etched as MoOCl3 in only some functionals (225 to 400 °C in RPBE), so that may be their error. Near or below the simulated amounts of O*, DFT's layers rebuild the face or react, so their saturation is unsure, and a real face may go on reacting.", "rev-vdW-DF2": 0.0, "r²SCAN+rVV10": 0.0, "optB88-vdW": 0.0, "RPBE": 0.0}], "agreement": {"margin": 25.0, "all methods but RPBE": {"on_each_member's_sign": {"agree": 0, "disagree": 0, "too_close_to_tell": 3}, "on_each_pair's_order": {"agree": 0, "disagree": 0, "too_close_to_tell": 3}}, "all methods": {"on_each_member's_sign": {"agree": 0, "disagree": 0, "too_close_to_tell": 3}, "on_each_pair's_order": {"agree": 0, "disagree": 0, "too_close_to_tell": 3}}, "r²SCAN+rVV10 against rev-vdW-DF2": {"on_each_member's_sign": {"agree": 0, "disagree": 0, "too_close_to_tell": 3}, "on_each_pair's_order": {"agree": 0, "disagree": 0, "too_close_to_tell": 3}, "mean_difference": 0.0, "mean_absolute_difference_as_percent_of_the_mean_size": null, "mean_absolute_difference_in_changes_between_members_as_percent_of_their_mean_size": null}, "optB88-vdW against rev-vdW-DF2": {"on_each_member's_sign": {"agree": 0, "disagree": 0, "too_close_to_tell": 3}, "on_each_pair's_order": {"agree": 0, "disagree": 0, "too_close_to_tell": 3}, "mean_difference": 0.0, "mean_absolute_difference_as_percent_of_the_mean_size": null, "mean_absolute_difference_in_changes_between_members_as_percent_of_their_mean_size": null}, "RPBE against rev-vdW-DF2": {"on_each_member's_sign": {"agree": 0, "disagree": 0, "too_close_to_tell": 3}, "on_each_pair's_order": {"agree": 0, "disagree": 0, "too_close_to_tell": 3}, "mean_difference": 0.0, "mean_absolute_difference_as_percent_of_the_mean_size": null, "mean_absolute_difference_in_changes_between_members_as_percent_of_their_mean_size": null}}}]}